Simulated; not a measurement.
{"material": "P3₁21 IrGe₄(10-11) on F-43m GaN(110)", "family": "metals on semiconductors and insulators", "design": {"substrate": "GaN F-43m", "film": "IrGe4", "fit": 1}, "method": "One abrupt interface between two stoichiometric slabs in vacuum, at 0 K, with the film strained to the substrate. Indices are on the axes of each space group's standard setting. Each crystal was relaxed beforehand in r²SCAN+rVV10 in VASP. The learned potential PET-MAD ranked its faces and endings, and with D3 chose the arrangement, and but for magnetic metals and some other magnets set the film's thinning and inner displacements and each slab's far face, which DFT holds as they are. r²SCAN+rVV10 in our DFT code (PAW, 480 eV, dipole correction) relaxed up to 6 Å on each side of the interface, and the same atoms of each slab alone, for up to three pairs of endings. The values are those of the pair with the highest work of separation less the cost of its two cuts, which is the potential's less what the bare slabs gain in DFT. Band edges are those of the unstrained bulk crystals in HSE06, plus any spin–orbit shift from r²SCAN in VASP, lined up by the atoms' potentials in each slab's middle, and followed to the interface along any field there.", "check_against_measurements": {"summary": "The barriers were compared with published measurements on 249 pairs, whatever face was measured and with a pair's two barriers related by its measured gap, and were 0.45 eV off for electrons and 0.53 for holes (root mean square), with the largest misses on wide gaps. Their differences between two substrates under one metal beat predicting none, though for electrons only narrowly without the gaps of over 5 eV, but those between two metals on one substrate didn't: they were 0.44 eV off against 0.38, though 70% of those measured at 0.2 eV or more had the right sign. The works were compared with those of 62 pairs, mostly from liquid drops on ceramics or glass and then raised by 28% (the median by which the solid metals' calculated surface energies exceed their liquids' measured surface tensions), and were 0.76 J/m² too high on average, most of all on nitrides, SiC and diamond, and their differences were worse than predicting none (1.04 against 0.54 J/m²). The dipole is unchecked. Where two metals' barriers were calculated to differ by 0.65 eV or more, the measured difference was typically a third of that, so a ranking of metals is the calculation's, and may not hold in real contacts. The 25 electron barriers that were calculated at 0.6 eV or less, with 1.5 eV or more for holes, were 0.5 eV too low on average. About a fifth of the library was added after this comparison: most of its magnets, ordered alloys and semimetals, every crystal of over 24 atoms, and those with Pr, Nd or a noble gas. Eleven electron barriers with those metals, seven of them Cr's, were then 0.77 eV off, or 0.43 without Cr on BN, which was 2.2 eV too low. Three more were stopped unfinished.", "properties": {"electron barrier": {"bar": "missed, with an error in a change of substrate of 0.63 eV, against a bar of 0.40 and 1.31 for predicting no change", "least_change_taken_as_resolved": "0.65 eV"}, "hole barrier": {"bar": "missed, with an error in a change of substrate of 0.80 eV, against a bar of 0.40 and 1.71 for predicting no change", "least_change_taken_as_resolved": "0.8 eV"}}, "failed": {"a barrier's change between two metals on one substrate": "an error of 0.44 eV, against a bar of 0.40 and 0.38 for predicting no change", "work of separation": "an error in a change of 1.04 J/m², against a bar of 0.45 and 0.54 for predicting no change"}}, "known_limit": "Against measurements of liquid metals on crystals with a gap, this method's works of separation did worse than predicting no change. They are those of ideal, clean faces, and can be many times the measured ones, above all on diamond, SiC and nitrides. Our DFT code often warns that a k-mesh, which is shifted off Γ, lacks the crystal's symmetry. For 107 bulk crystals with that warning, the HSE06 gaps were within 0.1 eV of VASP's. Its effect on the slabs is untested.", "warnings": ["Nothing tests how far the two crystals would react in time, or whether this interface could be grown. Other faces, endings or oxygen contents can give very different values."], "caution": "Some of these results are doubtful; see the notes after them.", "substrate": {"formula": "GaN", "space_group": "F-43m", "lattice_lengths_A": [4.497, 4.497, 4.497], "face": "(110)", "cells_in_the_ending": 1, "outer_planes_before_relaxing": "GaN, GaN at 1.6 Å", "on_the_relaxed_bare_face": "each element's outermost atom lies at a depth of 0.0 Å for N and 0.2 Å for Ga", "hse06_gap_eV": 3.0, "r2scan_rvv10_gap_without_spin_orbit_coupling_eV": 2.14, "spin_orbit_coupling_included": true, "bare_ionisation_energy_eV": 6.66, "bare_electron_affinity_eV": 3.66}, "film": {"formula": "IrGe4", "space_group": "P3_121", "lattice_lengths_A": [6.206, 6.206, 7.779], "face": "(10-11)", "cells_in_the_ending": 1, "outer_planes_before_relaxing": "Ge₃, Ge at 0.5 Å, Ir₃ at 1.1 Å, Ge at 1.7 Å", "on_the_relaxed_bare_face": "each element's outermost atom lies at a depth of 0.0 Å for Ge and 1.1 Å for Ir", "note": "The lattice lengths are the unstrained crystal's, and the bare levels the strained film's.", "bare_work_function_eV": 4.59}, "fit": "1 cell of IrGe₄(10-11) on 4 of GaN(110), with [1-210] along [1-10], in 57.2 Å² and 141 atoms; the film is strained by +2.5% and −4.9% in the plane and +0.7% along its normal", "values": {"electron_barrier_eV": 0.94, "hole_barrier_eV": 2.06, "work_of_separation_J_per_m2": 1.82, "shortest_distance_across_A": 1.89, "interface_dipole_eV": -0.01}, "standard_errors": {"work_of_separation_J_per_m2": 0.08, "electron_barrier_eV": 0.06, "hole_barrier_eV": 0.06, "interface_dipole_eV": 0.18, "shortest_distance_across_A": 0.01}, "definitions": {"electron_barrier_eV": "The substrate's conduction edge less the Fermi level.", "hole_barrier_eV": "The Fermi level less the substrate's valence edge.", "work_of_separation_J_per_m2": "The energy to part the interface into two relaxed slabs, with the film still strained.", "shortest_distance_across_A": "The shortest distance between an atom of the substrate and one of the film.", "interface_dipole_eV": "How far joining raises the film's levels against the substrate's, from where a common vacuum level puts them.", "standard_errors": "Rough allowances for tied endings, a field in a slab, charge in r²SCAN's bands or a semimetal's gap on the k-mesh. They aren't statistical, and leave out the method's own error."}, "search": ["the learned potential PET-MAD, with D3's dispersion, relaxed 32 placings of 2 pairs of endings, and has a work of separation of 1.73 J/m² for this one", "GaN ends, before relaxing and in one cell of its face, in GaN, GaN at 1.6 Å", "IrGe₄ ends, before relaxing and in one cell of its face, in Ge₃, Ge at 0.5 Å, Ir₃ at 1.1 Å, Ge at 1.7 Å", "IrGe₄ is chiral, and the search may have laid it in either hand"], "other_endings": ["in the same DFT with IrGe₄ ending in Ge₄, Ge₃ at 1.2 Å, Ge at 1.6 Å, Ir₃ at 2.2 Å, which ranks 0.17 J/m² behind: electron barrier 0.81 eV, hole barrier 2.19 eV, dipole +0.35 eV and work of separation 1.65 J/m², with a bare work function of 4.82 eV for IrGe₄ and Ge–N nearest across (its joined cell's furthest atom, of Ge, moved 1.40 Å; less sure, for a rearranged joined cell)", "another pair of endings ties with the first, in this ranking or in the potential's alone, so its values could have come first"], "bonding": "shortest distance across 1.89 Å (Ge–N, the film's atom first); contacts within 1.17 times their covalent radii and 0.7 Å of both atoms' shortest: Ge–N 5.2 per nm² at 1.89–2.00 Å, Ge–Ga 3.5 per nm² at 2.47–2.56 Å, Ir–Ga 3.5 per nm² at 2.66–2.92 Å", "structure": {"cell_A": [[-6.359, 0.0, 0.0], [-3.18, -8.993, 0.0], [0.0, 0.0, 44.8]], "symbols": "Ga N Ga N Ga N Ga N Ga N Ga N Ga N Ga N Ga N Ga N Ga N Ga N Ga N Ga N Ga N Ga N Ga N Ga N Ga N Ga N Ga N Ga N Ga N Ga N Ga N Ga N Ga N Ga N Ga N Ga N Ga N Ga N Ga N Ga N Ga N Ga N Ga N Ga N Ga N Ga N Ga N Ga N Ga N Ga N Ga N Ga N Ga N Ga N Ge Ge Ge Ge Ge Ge Ge Ge Ir Ir Ir Ge Ge Ge Ge Ge Ge Ge Ge Ge Ge Ge Ge Ir Ir Ir Ge Ge Ge Ge Ge Ge Ge Ge Ge Ge Ge Ge Ir Ir Ir Ge Ge Ge Ge", "substrate_atoms": 96, "positions_from_the_learned_potential_A": [[-4.77, -2.03, 6.83], [-3.18, -1.13, 6.6], [-6.36, -4.48, 8.16], [-4.77, -3.38, 8.2], [-4.77, -2.24, 9.81], [-6.36, -1.11, 9.79], [-6.36, -4.5, 11.38], [-4.77, -3.37, 11.38], [-4.77, -2.25, 12.97], [-6.36, -1.12, 12.97], [-3.18, -4.5, 14.56], [-4.77, -3.37, 14.56], [-4.77, -2.25, 16.15], [-3.18, -1.12, 16.15], [-6.36, -4.5, 17.74], [-4.77, -3.37, 17.74], [-4.77, -2.25, 19.32], [-6.36, -1.13, 19.32], [-6.36, -4.47, 20.91], [-4.77, -3.35, 20.94], [-4.76, -2.26, 22.56], [-6.33, -1.12, 22.51], [-6.43, -4.66, 24.1], [-4.77, -3.58, 24.04], [-1.59, -2.03, 6.83], [-6.36, -1.13, 6.6], [-3.18, -4.48, 8.16], [-1.59, -3.38, 8.2], [-1.59, -2.24, 9.81], [-3.18, -1.11, 9.79], [-3.18, -4.5, 11.38], [-1.59, -3.37, 11.38], [-1.59, -2.25, 12.97], [-3.18, -1.12, 12.97], [-6.36, -4.5, 14.56], [-1.59, -3.37, 14.56], [-1.59, -2.25, 16.15], [-6.36, -1.12, 16.15], [-3.18, -4.5, 17.74], [-1.59, -3.37, 17.74], [-1.59, -2.25, 19.31], [-3.18, -1.13, 19.34], [-3.19, -4.48, 20.87], [-1.59, -3.35, 20.92], [-1.59, -2.19, 22.48], [-3.21, -1.1, 22.6], [-3.1, -4.6, 23.99], [-1.56, -3.35, 23.99], [-4.77, -6.53, 6.83], [-3.18, -5.63, 6.6], [-6.36, -8.98, 8.16], [-4.77, -7.88, 8.2], [-4.77, -6.74, 9.81], [-6.36, -5.61, 9.79], [-3.18, 0.0, 11.38], [-4.77, -7.87, 11.38], [-4.77, -6.74, 12.97], [-6.36, -5.62, 12.97], [-0.0, 0.0, 14.56], [-4.77, -7.87, 14.56], [-4.77, -6.74, 16.15], [-3.18, -5.62, 16.15], [-3.18, 0.0, 17.74], [-4.77, -7.87, 17.74], [-4.77, -6.75, 19.33], [-6.36, -5.61, 19.34], [-3.18, -0.02, 20.93], [-4.77, -7.89, 20.91], [-4.78, -6.78, 22.52], [-6.36, -5.65, 22.46], [-6.35, -8.9, 24.18], [-4.76, -7.87, 24.11], [-7.95, -6.53, 6.83], [-6.36, -5.63, 6.6], [-3.18, -8.98, 8.16], [-7.95, -7.88, 8.2], [-7.95, -6.74, 9.81], [-3.18, -5.61, 9.79], [0.0, 0.0, 11.38], [-7.95, -7.87, 11.38], [-7.95, -6.74, 12.97], [-3.18, -5.62, 12.97], [-3.18, 0.0, 14.56], [-7.95, -7.87, 14.56], [-7.95, -6.74, 16.15], [-6.36, -5.62, 16.15], [0.0, 0.0, 17.74], [-7.95, -7.87, 17.74], [-7.95, -6.74, 19.3], [-3.18, -5.63, 19.31], [-6.36, -0.01, 20.89], [-7.95, -7.9, 20.87], [-7.94, -6.74, 22.39], [-3.18, -5.66, 22.39], [-3.18, -8.87, 24.0], [-7.92, -7.73, 24.06], [-2.98, -1.01, 38.17], [-2.6, -7.29, 38.2], [-5.1, -7.67, 37.72], [-6.65, -5.55, 38.08], [-5.54, -0.59, 37.02], [-4.29, -3.76, 36.47], [-1.24, -2.33, 36.71], [-2.41, -5.41, 36.29], [-3.46, -7.56, 35.66], [-3.59, -1.53, 35.63], [-6.56, -4.39, 35.62], [-5.78, -6.7, 35.37], [-1.44, -0.51, 34.71], [-7.6, -8.33, 34.76], [-5.8, -2.18, 34.57], [-3.26, -6.5, 33.45], [-5.13, -4.57, 33.48], [-7.97, -4.58, 33.48], [-3.18, -2.63, 33.44], [-5.83, -6.86, 32.33], [-1.23, -0.79, 32.19], [-7.82, -8.66, 32.18], [-5.69, -2.43, 31.82], [-6.59, -4.68, 31.3], [-3.6, -7.62, 31.22], [-3.41, -1.58, 31.14], [-2.5, -3.83, 30.55], [-7.84, -6.58, 30.31], [-4.41, -5.47, 30.18], [-5.83, -8.39, 30.09], [-6.33, -3.69, 28.99], [-1.92, -1.73, 28.97], [-4.77, -1.7, 29.0], [-3.22, -8.82, 29.07], [-2.58, -4.04, 27.68], [-7.56, -6.87, 27.79], [-4.52, -5.67, 27.63], [-5.72, -8.47, 27.39], [-3.37, -1.7, 26.86], [-6.7, -4.74, 26.75], [-3.44, -7.72, 26.94], [-5.62, -0.8, 26.18], [-4.91, -3.29, 25.91], [-1.34, -2.52, 25.7], [-8.4, -6.35, 25.38]], "relaxed_positions_A": [[-4.77, -2.03, 6.83], [-3.18, -1.13, 6.6], [-6.36, -4.48, 8.16], [-4.77, -3.38, 8.2], [-4.77, -2.24, 9.81], [-6.36, -1.11, 9.79], [-6.36, -4.5, 11.38], [-4.77, -3.37, 11.38], [-4.77, -2.25, 12.97], [-6.36, -1.12, 12.97], [-3.18, -4.5, 14.56], [-4.77, -3.37, 14.56], [-4.77, -2.25, 16.15], [-3.18, -1.12, 16.15], [-6.36, -4.5, 17.74], [-4.77, -3.37, 17.74], [-4.77, -2.25, 19.33], [-6.36, -1.13, 19.32], [-6.35, -4.48, 20.92], [-4.77, -3.36, 20.93], [-4.75, -2.26, 22.56], [-6.33, -1.12, 22.53], [-6.43, -4.67, 24.11], [-4.76, -3.6, 24.02], [-1.59, -2.03, 6.83], [-6.36, -1.13, 6.6], [-3.18, -4.48, 8.16], [-1.59, -3.38, 8.2], [-1.59, -2.24, 9.81], [-3.18, -1.11, 9.79], [-3.18, -4.5, 11.38], [-1.59, -3.37, 11.38], [-1.59, -2.25, 12.97], [-3.18, -1.12, 12.97], [-6.36, -4.5, 14.56], [-1.59, -3.37, 14.56], [-1.59, -2.25, 16.15], [-6.36, -1.12, 16.15], [-3.18, -4.5, 17.74], [-1.59, -3.37, 17.74], [-1.59, -2.25, 19.32], [-3.18, -1.13, 19.34], [-3.19, -4.49, 20.88], [-1.59, -3.36, 20.91], [-1.6, -2.19, 22.48], [-3.2, -1.1, 22.61], [-3.09, -4.61, 23.98], [-1.56, -3.37, 23.97], [-4.77, -6.53, 6.83], [-3.18, -5.63, 6.6], [-6.36, -8.98, 8.16], [-4.77, -7.88, 8.2], [-4.77, -6.74, 9.81], [-6.36, -5.61, 9.79], [-3.18, 0.0, 11.38], [-4.77, -7.87, 11.38], [-4.77, -6.74, 12.97], [-6.36, -5.62, 12.97], [0.0, 0.0, 14.56], [-4.77, -7.87, 14.56], [-4.77, -6.74, 16.15], [-3.18, -5.62, 16.15], [-3.18, 0.0, 17.74], [-4.77, -7.87, 17.74], [-4.77, -6.76, 19.34], [-6.36, -5.62, 19.34], [-3.18, -0.02, 20.95], [-4.77, -7.9, 20.93], [-4.78, -6.79, 22.55], [-6.36, -5.67, 22.47], [-6.35, -8.98, 24.31], [-4.79, -7.88, 24.17], [-7.95, -6.53, 6.83], [-6.36, -5.63, 6.6], [-3.18, -8.98, 8.16], [-7.95, -7.88, 8.2], [-7.95, -6.74, 9.81], [-3.18, -5.61, 9.79], [0.0, 0.0, 11.38], [-7.95, -7.87, 11.38], [-7.95, -6.74, 12.97], [-3.18, -5.62, 12.97], [-3.18, 0.0, 14.56], [-7.95, -7.87, 14.56], [-7.95, -6.74, 16.15], [-6.36, -5.62, 16.15], [0.0, 0.0, 17.74], [-7.95, -7.87, 17.74], [-7.94, -6.74, 19.31], [-3.18, -5.63, 19.31], [-6.36, -0.01, 20.9], [-7.94, -7.91, 20.86], [-7.93, -6.77, 22.39], [-3.18, -5.68, 22.39], [-3.2, -8.84, 24.0], [-7.92, -7.77, 24.06], [-2.99, -0.95, 38.16], [-2.61, -7.23, 38.19], [-5.11, -7.61, 37.71], [-6.66, -5.49, 38.07], [-5.55, -0.53, 37.02], [-4.3, -3.7, 36.46], [-1.25, -2.27, 36.7], [-2.42, -5.35, 36.28], [-3.47, -7.5, 35.65], [-3.61, -1.47, 35.62], [-6.57, -4.33, 35.61], [-5.79, -6.64, 35.36], [-1.45, -0.45, 34.7], [-7.62, -8.27, 34.75], [-5.81, -2.12, 34.57], [-3.27, -6.44, 33.44], [-5.15, -4.51, 33.47], [-7.98, -4.52, 33.47], [-3.19, -2.57, 33.43], [-5.85, -6.8, 32.32], [-1.24, -0.73, 32.18], [-7.83, -8.6, 32.17], [-5.7, -2.37, 31.82], [-6.6, -4.62, 31.3], [-3.61, -7.56, 31.22], [-3.42, -1.52, 31.14], [-2.52, -3.77, 30.59], [-7.84, -6.53, 30.29], [-4.4, -5.4, 30.21], [-5.84, -8.32, 30.1], [-6.31, -3.67, 28.99], [-2.01, -1.71, 28.95], [-4.79, -1.64, 28.99], [-3.26, -8.74, 29.04], [-2.59, -3.97, 27.64], [-7.57, -6.8, 27.78], [-4.53, -5.61, 27.65], [-5.72, -8.41, 27.41], [-3.37, -1.61, 26.74], [-6.69, -4.69, 26.76], [-3.46, -7.64, 26.86], [-5.58, -0.72, 26.26], [-4.89, -3.27, 25.88], [-1.31, -2.53, 25.68], [-8.34, -6.31, 25.38]], "largest_force_eV_per_A": 0.056}, "notes_on_the_results": {"warnings": ["The crystals have begun to react or mix, and the values include that. These atoms have lost at least half of their shortest bonds to their own crystal, and are bonded to the other: 1 Ge of IrGe₄ (from Ge to N)."]}, "run_times": ["structure search with the learned potential PET-MAD and D3 (141 atoms): 252 s on 16 vCPUs (Intel Xeon).", "r²SCAN+rVV10 potentials and edges of a bulk crystal in our DFT code (2 atoms): 6 s on 16 vCPUs (AMD EPYC).", "HSE06 band edges of a bulk crystal in our DFT code (2 atoms): 4 s on 16 vCPUs (AMD EPYC).", "r²SCAN+rVV10 relaxation of a slab in our DFT code, 5 runs (45 to 141 atoms): 53 to 384 s each on 16 vCPUs (AMD EPYC, Intel Xeon).", "r²SCAN+rVV10 single point of a slab in our DFT code, 2 runs (141 atoms): 226 to 385 s each on 60 vCPUs (AMD EPYC, Intel Xeon).", "r²SCAN+rVV10 single point of a slab in our DFT code, 3 runs (45 to 96 atoms): 38 to 265 s each on 16 vCPUs (AMD EPYC)."]}